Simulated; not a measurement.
{"property": "segregation of a dopant, solute or vacancy to a planar fault", "host": "SiC", "host_structure": "zinc-blende", "fault": "antiphase boundary on (1 1 0)", "guest": "Tl on a site of Si, at a charge of −1", "series": ["Guests on sites of Si at the antiphase boundary on (1 1 0) in zinc-blende SiC"], "definition": "A segregation energy is that of the cell with the guest at a site, less that with it at the reference, 8.5 Å from the fault's middle. A negative one means that the fault binds the guest. The two elements change places across the boundary, so that as built like atoms bond, as many of each. As the clean fault relaxed, its two sides moved 0.4 Å sideways from the ideal structure's. The cell has a uniform background of opposite charge, and no free carriers. The record is for this charge alone, which needn't be the stable one.", "method": "r²SCAN in our DFT code, with plane waves and PAW, in a fixed periodic cell of 352 sites, in which the faults lie 17 Å apart and the guest 10.7 Å from its images. The learned potential PET-MAD, which knows no charge, relaxed 23 starts, with the guest or its neighbours pushed off each site. r²SCAN relaxed every atom, from each ideal site, shaken and without symmetry. The plane waves faded out smoothly about a cutoff of 390 eV, with Gaussian smearing of 0.01 eV, and energies are taken to zero width. The k-mesh was 2×2×1, shifted off Γ. Our DFT code's search for lower electronic states ran on each final structure, and included magnetic ones. HSE06 and PBEsol repeated the main sites as single points on r²SCAN's structures, at 390 and 390 eV. The structures were scaled by 1.000 for PBEsol, which brings the pure host to that functional's own volume. As one of a random few per cent, r²SCAN's single points were repeated in VASP 6.6.1, at 520 eV and from our DFT code's moments. There is no spin–orbit coupling, and no vibration or temperature. Neighbours are listed out to 2.30 Å, or to 1.22 times the nearest one's distance if that is more.", "known_errors": "No segregation energy has been checked against a measurement. Wider or longer cells moved ten guests' energies by 0.003 eV (3%) on average, and at most by 0.019. A search with about three times the starts, and harder shakes, changed one of 32 cases drawn at random by over 0.01 eV: an interstitial H, by 0.08. None of those guests had a lone pair.", "doubts": ["Some of these results are doubtful; see the notes after them."], "segregation_energy_on_the_site_nearest_the_fault's_middle_eV": {"r2SCAN": 0.022, "HSE06": 0.027, "PBEsol": -0.086, "r2SCAN in VASP": 0.015}, "agreement": "The methods disagree on the sign. They span 0.113, or 301% of their mean size.", "lowest_site_near_the_fault": {"height_ang": -2.32, "segregation_energy_eV": {"r2SCAN": -0.324, "HSE06": -0.308, "PBEsol": -0.304, "r2SCAN in VASP": -0.326}}, "sites": [{"height_ang": -0.87, "segregation_energy_eV": {"r2SCAN": 0.022, "HSE06": 0.027, "PBEsol": -0.086, "r2SCAN in VASP": 0.015}, "r2SCAN": {"without_the_guest": {"neighbours_ang": "1 C at 1.869, 2 C at 1.894, 1 Si at 2.290"}, "neighbours_ang": "1 C at 2.166, 2 C at 2.190, 1 Si at 2.373", "move_off_the_site_ang": 0.07, "gap_on_a_mesh_that_misses_the_band_edges_eV": 0.66}}, {"height_ang": -2.32, "segregation_energy_eV": {"r2SCAN": -0.324, "HSE06": -0.308, "PBEsol": -0.304, "r2SCAN in VASP": -0.326}, "r2SCAN": {"without_the_guest": {"neighbours_ang": "2 C at 1.884, 1 C at 1.900, 1 C at 1.925"}, "neighbours_ang": "2 C at 2.181, 1 C at 2.192, 1 C at 2.220", "move_off_the_site_ang": 0.08, "gap_on_a_mesh_that_misses_the_band_edges_eV": 0.69}}, {"height_ang": -3.91, "segregation_energy_eV": {"r2SCAN": 0.259}, "r2SCAN": {"without_the_guest": {"neighbours_ang": "1 C at 1.866, 1 C at 1.881, 2 C at 1.886"}, "neighbours_ang": "3 C at 2.163, 1 C at 2.168", "move_off_the_site_ang": 0.01, "gap_on_a_mesh_that_misses_the_band_edges_eV": 0.85}}, {"height_ang": -5.43, "segregation_energy_eV": {"r2SCAN": -0.083}, "r2SCAN": {"without_the_guest": {"neighbours_ang": "2 C at 1.886, 1 C at 1.891, 1 C at 1.899"}, "neighbours_ang": "2 C at 2.166, 1 C at 2.174, 1 C at 2.182", "move_off_the_site_ang": 0.02, "gap_on_a_mesh_that_misses_the_band_edges_eV": 1.05}}, {"height_ang": -6.98, "segregation_energy_eV": {"r2SCAN": 0.134}, "r2SCAN": {"without_the_guest": {"neighbours_ang": "2 C at 1.882, 2 C at 1.887"}, "neighbours_ang": "4 C at 2.164", "move_off_the_site_ang": 0.0, "gap_on_a_mesh_that_misses_the_band_edges_eV": 1.12}}, {"height_ang": 8.52, "role": "the reference", "stands_at_eV": 0.0, "r2SCAN": {"without_the_guest": {"neighbours_ang": "4 C at 1.888"}, "neighbours_ang": "2 C at 2.165, 2 C at 2.172", "move_off_the_site_ang": 0.01, "gap_on_a_mesh_that_misses_the_band_edges_eV": 1.2}}], "clean_fault_r2SCAN": {"energy_mJ_per_m2": 2265, "expansion_along_the_normal_ang": 0.091, "volume_for_each_site_ang3": 10.39}, "perfect_crystal_r2SCAN": {"space_group": "F-43m (216)", "unstrained_cell_to_which_the_indices_refer": {"a_ang": 4.356, "b_ang": 4.356, "c_ang": 4.356, "alpha": 90.0, "beta": 90.0, "gamma": 90.0}, "bulk_modulus_at_fixed_shape_and_sites_GPa": 227, "unstrained_gap_eV": 1.72}, "structures_r2SCAN": {"about": "The atoms are those nearest the guest, in Å from it, with z along the fault's normal.", "cell_ang": [[6.161, -8.713, 0.0], [6.161, 8.713, 0.0], [0.0, 0.0, 34.066]], "at_a_height_of_-0.87_ang": ["Tl 0.000 0.000 0.000", "C 0.000 -1.199 -1.804", "C -1.737 1.328 0.128", "C 1.737 1.327 0.128", "Si 0.000 -1.519 1.823", "C -1.564 1.888 1.624", "C 1.565 1.888 1.624", "Si -1.540 -2.129 -1.530", "Si 1.540 -2.129 -1.530", "Si 3.102 0.093 -0.029", "Si -3.102 0.093 -0.029", "Si 0.000 0.049 -3.109", "Si -1.561 2.277 -1.467", "Si 1.561 2.277 -1.467", "C 0.000 -0.347 3.285", "C -1.559 -2.560 1.608", "C 1.559 -2.560 1.608", "Si 0.001 2.944 1.727"], "at_the_reference": ["Tl 0.000 0.000 0.000", "C 1.761 -1.260 0.000", "C -1.761 -1.260 0.000", "C 0.000 1.238 -1.785", "C 0.000 1.238 1.785", "Si 1.545 2.196 -1.580", "Si 3.115 -0.033 0.000", "Si -3.115 -0.033 0.000", "Si -1.545 2.196 -1.580", "Si -1.544 2.196 1.580", "Si 1.545 2.196 1.580", "Si 1.574 -2.217 -1.545", "Si 1.574 -2.217 1.545", "Si -1.574 -2.217 -1.545", "Si -1.574 -2.217 1.545", "Si 0.000 0.009 -3.140", "Si 0.000 0.009 3.140"]}, "notes_on_the_results": {"doubts": ["The two farthest sites differ by 0.134 eV, or 41% of the largest energy near the fault, so the reference is that uncertain."]}, "run_times": ["r²SCAN relaxation of the perfect crystal, in our DFT code (2 atoms): 8 s on 8 vCPUs (AMD EPYC).", "a search of a boundary's structures on the learned potential PET-MAD (44 atoms): 53 s on 16 vCPUs (Intel Xeon).", "r²SCAN relaxation of a fault, with single points of it and of the perfect crystal, in our DFT code (44 atoms): 201 s on 16 vCPUs (AMD EPYC).", "a search of a guest's sites and forms on the learned potential PET-MAD (352 atoms): 189 s on 16 vCPUs (AMD EPYC).", "r²SCAN runs of the wide cell without a guest, in our DFT code, 2 runs (352 atoms): 13 to 88 s each on 16 vCPUs (AMD EPYC).", "r²SCAN relaxation and single point of a guest at one site, in our DFT code, 6 runs (352 atoms): 251 to 435 s each on 16 vCPUs (AMD EPYC).", "HSE06 single points on r²SCAN's structures, in our DFT code (352 atoms): 56 s on one H200.", "PBEsol search for the perfect crystal's volume, in our DFT code (2 atoms): 3 s on 8 vCPUs (AMD EPYC).", "PBEsol single points on r²SCAN's structures, in our DFT code, 3 runs (352 atoms): 145 to 170 s each on 16 vCPUs (AMD EPYC)."]}